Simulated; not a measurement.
{"formula": "Na6WN4", "space_group": "P6_3mc", "property": "Bader charges", "method": {"name": "r²SCAN, with Bader's analysis of the density", "program": "our DFT code", "known_error": "In our tests on over 100 crystals, our DFT code's and VASP's mean charges of an element differed by 0.01 e in the median, and by about 0.3 e at most, in perchlorates, where our DFT code's match a calculation with all the electrons."}, "notes": ["A Bader charge is not an oxidation state: in a salt it's usually smaller, and in an alloy it also counts how the atoms share the space.", "Our own script averages the atoms' charges, and gives any maximum of the density on a bond between two like atoms of a non-metal or metalloid to those atoms.", "The values leave out spin–orbit coupling.", "The remaining notes are on the crystal's structure and ground state.", "The gap in r²SCAN is typically 20 to 30% too narrow, by our tests."], "structure": {"cell": {"a": 7.819, "c": 6.09}, "sites": [["Na", "6c", 0.1413, 0.8587, 0], ["Na", "6c", 0.4594, 0.5406, 0.3095], ["W", "2b", "1/3", "2/3", 0.7163], ["N", "2b", "1/3", "2/3", 0.0239], ["N", "6c", 0.2011, 0.7989, 0.6145]], "relaxed_in": "r²SCAN", "starting_structure": "a guess, made by putting other elements into another crystal's structure, and relaxing or resizing it with learned potentials"}, "values": {"mean_charges_e": {"Na": 0.82, "W": 2.21, "N": -1.78}, "mean_basin_volumes_Å3": {"Na": 9.4, "W": 12.2, "N": 23.2}}, "ground_state": {"method": "r²SCAN", "program": "our DFT code", "energy_above_hull_meV_per_atom": 0, "magnetic_order": "none"}, "run_times": {"this_property": ["Our DFT code, r²SCAN single point with Bader charges (22 atoms, 150 k-points): 48 s on 4 vCPUs (Intel Xeon)."]}}